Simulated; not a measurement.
{"series": "Pairs of B on a site of Si with a defect on a site of Si in 3C-SiC, at the charge -2", "what_changes": "the partner", "about": "These values are gathered from the members' own records, and the series may have further members that aren't given here. A pair of members is compared in the methods that have both. The methods disagree on it if two put it in opposite orders, each by more than any stated margin, and it's otherwise too close to tell if one is within that margin. Signs are counted likewise. A percentage is null where the mean size is within the margin. Agreement between methods doesn't show that they're right.", "quantities": [{"quantity": "the relaxation volume with the Fermi level tied to the valence band's edge, in Å³", "methods_and_checks": ["Plane-wave PAW DFT, from supercells' stresses, with each method on its own lattice. Against measurements, and as a share of their mean size, HSE06 missed the volumes of 12 dopants in Si, Ge, GaAs and diamond by 20% on average, the pressure shifts of 16 levels in Si, Ge, GaAs and InP by 19%, and the traceless dipoles of 6 defects in Si and diamond by 26%, with every clear sign right. Most of those levels' shifts are largely the band's own. No other host was checked, and so no oxide or nitride."], "members": [{"member": "Al on a site of Si", "note": "In the search this pair lay above its separated parts at every Fermi level, so it isn't bound, and would last only while they can't move.", "HSE06": -2.1, "DD-r²SCAN": -1.9, "r²SCAN": -2.1}, {"member": "B on a site of Si", "note": "In the search this pair lay above its separated parts at every Fermi level, so it isn't bound, and would last only while they can't move.", "HSE06": -12.0, "DD-r²SCAN": -11.5, "r²SCAN": -11.9}, {"member": "a vacancy of Si", "note": "In the search this pair lay above its separated parts at every Fermi level, so it isn't bound, and would last only while they can't move.", "HSE06": -3.3, "DD-r²SCAN": -3.1, "r²SCAN": -3.3}], "agreement": {"margin": 0.7, "all methods": {"on_each_member's_sign": {"agree": 3, "disagree": 0}, "on_each_pair's_order": {"agree": 3, "disagree": 0}}, "DD-r²SCAN against HSE06": {"on_each_member's_sign": {"agree": 3, "disagree": 0}, "on_each_pair's_order": {"agree": 3, "disagree": 0}, "mean_difference": 0.3, "mean_absolute_difference_as_percent_of_the_mean_size": 5.2, "mean_absolute_difference_in_changes_between_members_as_percent_of_their_mean_size": 3.0}, "r²SCAN against HSE06": {"on_each_member's_sign": {"agree": 3, "disagree": 0}, "on_each_pair's_order": {"agree": 3, "disagree": 0}, "mean_difference": 0.0333, "mean_absolute_difference_as_percent_of_the_mean_size": 0.6, "mean_absolute_difference_in_changes_between_members_as_percent_of_their_mean_size": 1.0}}}]}